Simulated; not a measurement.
{"title": "Diffusion of F through Pd, as an interstitial", "series": ["F in elemental metals, between the sites", "Light impurities in Pd, between the sites"], "method": "Plane-wave PAW DFT in VASP 6.6.1, in a neutral periodic cell of the ideal crystal, of fixed size, with no spin–orbit coupling. The supercells have no spin, though PBEsol tested the guest's main structures for a moment. The learned potentials PET-OMat-S 1.0 and PET-MAD-S 1.6 proposed structures and shaped the optimiser's steps, and give none of the values. r²SCAN relaxed them with quicker settings: a coarse 2×2×2 k-mesh, a smearing of 0.2 eV, a cutoff of 400 eV, and softer PAW datasets, some with fewer semicore shells. Those also gave the guest's force constants, by central differences with the host held still. Its final energies are single points at 500 eV, with the recommended or harder datasets, on a 5×5×5 mesh in the coarse mesh's density (Harris's energy), extrapolated from a smearing of 0.1 eV to none. For those each structure was given any symmetry that it had within 0.1 Å, and stretched to those datasets' lattice, which was relaxed at 800 eV. r²SCAN+rVV10, PBEsol and RPBE gave single points at those structures on the coarse mesh, stretched to each one's own lattice (for r²SCAN+rVV10 only to first order, by the pressure), and take r²SCAN's correction for the mesh and its force constants. Each relaxed its own gases and elements.", "search": "Between them the potentials found 5 forms and tried 34 paths. r²SCAN's runs on those that could matter numbered 6 for single points, 1 for relaxations and 5 for searches for saddles. Each new saddle that converged was followed down to its ends. Twenty random cases were searched again, harder and from another seed but with the same potentials. They gave no path that was over 0.02 eV (1%) lower. The guest may push out a host atom that stays near, but the crystal has no other defect. In a real film, grain boundaries are often much faster than the lattice.", "definitions": "A migration barrier is the highest saddle of the lowest path found on which the guest can travel without end in those directions, over its lowest form. Directions are on the conventional cell's three axes. The diffusivity is a lone interstitial's, from harmonic transition-state theory for each hop found, summed over the crystal's network of them. It counts only the guest's own vibrations, and leaves out the host's, tunnelling, recrossing, expansion, melting and changes of phase. The theory fails where a barrier is under a few kT, and an error of 0.1 eV is 0.75 decades at 400 °C. The activation energy and D₀ are those of the tangent to ln D against 1/kT. The permeability is the interstitials' steady flux times a film's thickness, with 1 bar of each named gas on one side and no guest on the other. It assumes a dilute solution, surfaces in equilibrium with the gases, and that no compound of the guest forms, so under a reactive gas it's only a coefficient, to be scaled down to the guest's real activity. A relaxation volume is the defect's swelling of the crystal at a fixed shape: the rise in the cell's pressure times its volume, over the bulk modulus for an even scaling of the perfect crystal. A free crystal's can differ much where the crystal is anisotropic or its atoms shift under pressure, and a small one even in sign. The strain energy is roughly what the even swelling would release, and hasn't been taken off.", "known_errors": "We found no sound measurement for this sort of guest and host, so these values are unchecked. In tests, a still finer mesh moved barriers by up to 0.04 eV (3%) in eight cases, harder datasets at 600 eV by up to 0.01 eV (1%) in six, and a self-consistent density by as much in five. The fine mesh's own correction can be 0.2 eV (about 10%), so the path that the coarse one chose may not be quite the lowest. The cell's size wasn't tested. Relaxation volumes come from the coarse mesh, and were up to 12% off for five interstitials, and probably about 20% for copper's vacancy, though one doubtful test gave 50%. A hop that seemed to lie well under the highest had only one single point, which can miss its top.", "doubts": ["With spin, r²SCAN makes this crystal ferromagnetic, though PBEsol doesn't. These runs leave that out."], "host": {"name": "Pd", "structure": "face-centred cubic", "space_group": "Fm-3m (225)", "r²SCAN lattice constants, Å": [3.915, 3.915, 3.915], "r²SCAN bulk modulus, under a uniform stretch with no relaxation, GPa": 184, "supercell": "108 sites, about 12 Å or more from their images"}, "traps": "In r²SCAN, a vacancy binds this guest by 2.29 eV. With vacancies in equilibrium, r²SCAN has only about 10^-10 of the guests as interstitials at 400 °C. So a measured diffusivity would be that much lower, unless the guest moves faster with vacancies, which wasn't calculated. Such traps lower the effective diffusivity, but not the steady permeation by interstitials.", "values": {"migration barrier in all three dimensions, eV": {"static": {"r²SCAN": 0.25, "r²SCAN+rVV10": 0.25, "PBEsol": 0.33, "RPBE": 0.21}, "with zero-point energies": {"r²SCAN": 0.23, "r²SCAN+rVV10": 0.24, "PBEsol": 0.32, "RPBE": 0.2}}, "agreement": "r²SCAN, r²SCAN+rVV10, PBEsol and RPBE put the lowest static barrier from 0.21 to 0.33 eV, a spread of 48% of r²SCAN's value. Only r²SCAN is at its own minimum and saddle, which may explain part of that.", "diffusivity": {"log₁₀ D, with D in m²/s": {"100 °C": {"r²SCAN": -9.5, "r²SCAN+rVV10": -9.5, "PBEsol": -10.5, "RPBE": -9.0}, "400 °C": {"r²SCAN": -8.0, "r²SCAN+rVV10": -8.0, "PBEsol": -8.5, "RPBE": -7.7}, "800 °C": {"r²SCAN": -7.3, "r²SCAN+rVV10": -7.3, "PBEsol": -7.6, "RPBE": -7.1}}, "activation energy at 400 °C, eV": {"r²SCAN": 0.25, "r²SCAN+rVV10": 0.26, "PBEsol": 0.33, "RPBE": 0.22}, "log₁₀ D₀ at 400 °C, with D₀ in m²/s": {"r²SCAN": -6.1, "r²SCAN+rVV10": -6.1, "PBEsol": -6.0, "RPBE": -6.1}}, "log₁₀ of the permeability, in atoms m⁻¹ s⁻¹": {"under F₂": {"100 °C": {"r²SCAN": 2.2, "r²SCAN+rVV10": 1.6, "PBEsol": -9.0, "RPBE": -2.8}, "400 °C": {"r²SCAN": 9.6, "r²SCAN+rVV10": 9.3, "PBEsol": 3.4, "RPBE": 6.8}, "800 °C": {"r²SCAN": 13.1, "r²SCAN+rVV10": 12.9, "PBEsol": 9.2, "RPBE": 11.3}}, "under HF and H₂": {"100 °C": {"r²SCAN": -35.2, "r²SCAN+rVV10": -35.7, "PBEsol": -46.1, "RPBE": -38.6}, "400 °C": {"r²SCAN": -11.3, "r²SCAN+rVV10": -11.6, "PBEsol": -17.3, "RPBE": -13.2}, "800 °C": {"r²SCAN": -0.1, "r²SCAN+rVV10": -0.3, "PBEsol": -3.9, "RPBE": -1.3}}}}, "the lowest form, in r²SCAN": {"form": "The guest lies 1.69 Å from the nearest site, which is one of Pd.", "guest's nearest atoms' distances, Å": {"Pd": [2.06, 2.06, 2.06, 2.06]}, "guest's Bader charge, e": -0.63, "guest's Bader volume, Å³": 8.1, "quanta of the guest's vibrations, meV": [40, 40, 40], "relaxation volume, Å³": 16.8, "strain energy of the fixed cell, eV": 0.1, "atoms around the guest (x y z from it, Å)": "Pd 1.19 1.19 1.19; Pd -1.19 -1.19 1.19; Pd 1.19 -1.19 -1.19; Pd -1.19 1.19 -1.19; Pd 0.98 0.98 -2.94; Pd -0.98 -0.98 -2.94; Pd 0.98 -0.98 2.94; Pd -0.98 0.98 2.94; Pd -2.94 0.98 0.98; Pd 2.94 -0.98 0.98; Pd 0.98 -2.94 0.98; Pd -0.98 2.94 0.98; Pd -2.94 -0.98 -0.98; Pd 2.94 0.98 -0.98; Pd 0.98 2.94 -0.98; Pd -0.98 -2.94 -0.98"}, "the highest saddle for travel in all three dimensions, in r²SCAN": {"on a hop in which": "the guest moves 1.96 Å", "form": "The guest lies 1.47 Å from the nearest site, which is one of Pd.", "guest's nearest atoms' distances, Å": {"Pd": [2.01, 2.01, 2.31, 2.31]}, "guest's Bader charge, e": -0.66, "guest's Bader volume, Å³": 8.1, "quanta of the guest's vibrations across the path, meV": [24, 66], "relaxation volume, Å³": 16.9, "strain energy of the fixed cell, eV": 0.1, "atoms around the guest (x y z from it, Å)": "Pd 0.96 -1.76 0.00; Pd -1.76 0.96 0.00; Pd 0.70 0.70 -2.08; Pd 0.70 0.70 2.08; Pd -1.32 -1.32 -1.98; Pd -1.32 -1.32 1.98; Pd 2.65 0.65 0.00; Pd 0.65 2.65 0.00"}, "path": {"about": "These hops can be repeated without end, with any steps between forms that differ by under 0.35 Å, which are taken to have no barrier and aren't listed. Energies here are r²SCAN's with the quicker settings, which can be 0.1 eV or more off, over form A, which is the lowest. A form with no energy wasn't fully relaxed in DFT, and its shape may be a learned potential's.", "forms": {"A": {"energy, eV": 0.0, "form": "The guest lies 1.69 Å from the nearest site, which is one of Pd.", "guest's nearest atoms' distances, Å": {"Pd": [2.06, 2.06, 2.06, 2.06]}}}, "hops": [{"from": "A", "to": "A", "in which": "the guest moves 1.96 Å", "top, eV": 0.28}]}, "run_times": ["a perfect crystal, relaxed in r²SCAN in VASP, 3 runs (1 atoms): 55 to 82 s each on 32 vCPUs (AMD EPYC).", "a perfect crystal, relaxed in PBEsol in VASP, 2 runs (1 atoms): 44 to 87 s each on 32 vCPUs (AMD EPYC).", "a perfect crystal, relaxed in RPBE in VASP, 2 runs (1 atoms): 51 to 67 s each on 32 vCPUs (AMD EPYC).", "a perfect crystal, relaxed in r²SCAN+rVV10 in VASP, 2 runs (1 atoms): 38 to 64 s each on 32 vCPUs (AMD EPYC).", "a reference gas, relaxed in r²SCAN in VASP, with its vibrations, 3 runs (2 atoms): 197 to 355 s each on 16 vCPUs (AMD EPYC, Intel Xeon).", "a reference gas, relaxed in PBEsol in VASP, with its vibrations, 3 runs (2 atoms): 142 to 195 s each on 16 vCPUs (AMD EPYC, Intel Xeon).", "a reference gas, relaxed in RPBE in VASP, with its vibrations, 3 runs (2 atoms): 90 to 153 s each on 16 vCPUs (AMD EPYC).", "a reference gas, relaxed in r²SCAN+rVV10 in VASP, with its vibrations, 3 runs (2 atoms): 550 to 829 s each on 16 vCPUs (AMD EPYC).", "single points in r²SCAN and r²SCAN+rVV10 in VASP, with Bader charges by critic2, and r²SCAN's levels on the fine mesh, 4 runs (108 to 109 atoms): 3,133 to 5,989 s each on 32 vCPUs (AMD EPYC, Intel Xeon).", "a PBEsol single point in VASP, on the coarse mesh, 4 runs (108 to 109 atoms): 579 to 961 s each on 16 vCPUs (AMD EPYC, Intel Xeon).", "a RPBE single point in VASP, on the coarse mesh, 4 runs (108 to 109 atoms): 672 to 1,036 s each on 16 vCPUs (AMD EPYC, Intel Xeon).", "a search for forms and paths with the learned potential PET-OMat-S 1.0, which only proposes structures (109 atoms): 192 s on 8 vCPUs (AMD EPYC).", "a search for forms and paths with the learned potential PET-MAD-S 1.6, which only proposes structures (109 atoms): 447 s on 8 vCPUs (AMD EPYC).", "the choice of the next runs, with any further paths from the learned potential PET-OMat-S 1.0, 8 runs: 1 to 3 s each on 4 vCPUs (AMD EPYC, Intel Xeon).", "a r²SCAN single point in VASP, to screen a proposed structure, 6 runs (109 atoms): 1,072 to 1,419 s each on 16 vCPUs (AMD EPYC, Intel Xeon).", "a r²SCAN relaxation in VASP, with the guest's force constants (109 atoms): 2,553 s on 32 vCPUs (AMD EPYC).", "a r²SCAN search for a saddle in VASP, with the guest's force constants and a descent to its ends, 3 runs (109 atoms): 2,379 to 8,874 s each on 32 vCPUs (AMD EPYC, Intel Xeon).", "a r²SCAN search for a saddle in VASP, from an elastic band, with the guest's force constants and a descent to its ends, 2 runs (109 atoms): 11,404 to 28,401 s each on 32 vCPUs (AMD EPYC).", "PBEsol single points in VASP, with and without spin, 2 runs (109 atoms): 2,060 to 2,686 s each on 16 vCPUs (AMD EPYC, Intel Xeon)."]}